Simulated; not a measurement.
{"formula": "Li6PaO6", "space_group": "R-3m", "property": "magnetic ordering temperature, exchange couplings and magnons", "method": {"name": "r²SCAN linear response, with a classical Monte Carlo", "program": "The DFT code and UppASD 6.0.2", "known_error": "Our tests had too few crystals with such spins to give its error, but a weak ferromagnet's temperature can be over ten times too high."}, "notes": ["These values belong to the calculated collinear order, which may well not be the real one, and another order would have others.", "The spins are turned slightly, with all the electrons free to relax, and the energy is mapped on E = −Σ J e·e over pairs of unit vectors, so a positive J favours parallel spins.", "The response is on a k-mesh of 729 points, with 142 empty bands and a smearing of 0.1 eV.", "The Curie–Weiss temperature is much rougher than an ordering temperature, and can have the wrong sign where couplings compete.", "The remaining notes are on the crystal's structure and ground state.", "Few compounds of Pa have been made, so a missing competing phase is likelier than usual.", "Without a U, r²SCAN can turn an insulating oxide or halide with moments into a metal.", "r²SCAN can give a metal moments that are too large, or that the real one lacks, and can choose the wrong order."], "caution": "Some of these results are doubtful; see the notes after them.", "structure": {"cell": {"a": 8.459, "c": 7.367}, "sites": [["Li", "18f", 0.3561, 0, 0], ["Pa", "3a", 0, 0, 0], ["O", "18h", 0.1279, 0.8721, 0.1436]], "relaxed_in": "r²SCAN", "starting_structure": "a guess, made by putting other elements into another crystal's structure, and relaxing or resizing it with learned potentials"}, "values": {"curie_temperature_K": null}, "ground_state": {"method": "r²SCAN", "program": "dft", "energy_above_hull_meV_per_atom": 17, "magnetic_order": "ferromagnetic"}, "notes_on_the_results": {"notes": ["Because of the f moments of Pa, none of the figures below is given as a value.", "No d or f shell in it has a moment of over 0.25 μB, so the model takes the atoms with the largest moments for its spins. Such moments needn't act as rigid spins, so its temperatures may be far off.", "An oxide or a halide without a gap is often a false metal, whose couplings can be far from the real crystal's.", "In this calculation it is a metal. Its spins are Pa 0.12 and O 0.14 μB, with what they induce around them. Spin–orbit coupling is left out, and the functional describes the f moments of Pa badly, so what follows may be far from the truth.", "The chief couplings in meV, each with the first atom's number of such neighbours: Pa–O +2.5 (6 at 2.15 Å); O–O +3.0 (2 at 2.83 Å), +2.7 (3 at 3.03 Å), +3.0 (2 at 3.25 Å), +0.29 (4 at 3.60 Å), +15.4 (1 at 4.30 Å), +1.1 (2 at 4.44 Å).", "All of one atom's couplings add up to: Pa +18.7, O +38.0 meV. The model fades them out between 7 and 14 Å, and each sum is of the faded ones, though the chief couplings are given whole.", "In the model this order is stable against every small turn, so no spiral, canting or other order lies lower.", "In a classical Monte Carlo (UppASD) it orders at 71 K, against 141 K in mean field. Moments this small change their size as they turn, which the model leaves out, so the temperatures may be wrong by a factor of two or more. The Curie–Weiss temperature is +139 K.", "Magnons, by UppASD's linear spin-wave theory without anisotropy: their band is 822 meV wide, and the stiffness D of ħω = Dq² is 102 meV Å², the geometric mean of three principal values that run from 30 to 190. That is an exchange stiffness A of 0.26 pJ/m. But the long waves depend too much on distant couplings for that to be given as a value. The higher magnons would be broadened by the electrons' spin flips. The model holds these small moments at a fixed size, so its magnons may be far off.", "The remaining notes are on the crystal's structure and ground state.", "The ground state's Fermi level lies about 0.4 eV below a gap of about 3.5 eV, with 1 hole between them for every 13 atoms.", "Spin–orbit coupling takes the ground state's density of states at the Fermi level from 0.20 to 0.29 per eV per atom."]}, "run_times": {"this_property": ["r²SCAN single point (13 atoms, 100 k-points, spin-polarised, light settings): 6 s on 4 vCPUs (AMD EPYC).", "r²SCAN single point with exchange couplings (13 atoms, 9×9×9 k-mesh, spin-polarised): 61 min on 32 vCPUs (Intel Xeon).", "UppASD, classical Heisenberg Monte Carlo temperature scan with the model's ground state and spin waves (7 spins and 1,894 couplings per cell, supercells of some thousands of spins): 31 s on 16 vCPUs (AMD EPYC).", "Together these used 33 vCPU-hours."]}}